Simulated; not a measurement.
{"material": "P2₁/m MoTe₂(001) on F-43m SiGe(110)", "family": "metals on semiconductors and insulators", "design": {"substrate": "SiGe", "film": "MoTe2 P2_1/m", "fit": 1}, "method": "One abrupt interface between two stoichiometric slabs in vacuum, at 0 K, with the film strained to the substrate. Indices are on the axes of each space group's standard setting. Each crystal was relaxed beforehand in r²SCAN+rVV10 in VASP. The learned potential PET-MAD ranked its faces and endings, and with D3 chose the arrangement, and but for magnetic metals and some other magnets set the film's thinning and inner displacements and each slab's far face, which DFT holds as they are. r²SCAN+rVV10 in our DFT code (PAW, 480 eV, dipole correction) relaxed up to 6 Å on each side of the interface, and the same atoms of each slab alone, for up to three pairs of endings. The values are those of the pair with the highest work of separation less the cost of its two cuts, which is the potential's less what the bare slabs gain in DFT. Band edges are those of the unstrained bulk crystals in HSE06, plus any spin–orbit shift from r²SCAN in VASP, lined up by the atoms' potentials in each slab's middle, and followed to the interface along any field there.", "check_against_measurements": {"summary": "The barriers were compared with published measurements on 249 pairs, whatever face was measured and with a pair's two barriers related by its measured gap, and were 0.45 eV off for electrons and 0.53 for holes (root mean square), with the largest misses on wide gaps. Their differences between two substrates under one metal beat predicting none, though for electrons only narrowly without the gaps of over 5 eV, but those between two metals on one substrate didn't: they were 0.44 eV off against 0.38, though 70% of those measured at 0.2 eV or more had the right sign. The works were compared with those of 62 pairs, mostly from liquid drops on ceramics or glass and then raised by 28% (the median by which the solid metals' calculated surface energies exceed their liquids' measured surface tensions), and were 0.76 J/m² too high on average, most of all on nitrides, SiC and diamond, and their differences were worse than predicting none (1.04 against 0.54 J/m²). The dipole is unchecked. Where two metals' barriers were calculated to differ by 0.65 eV or more, the measured difference was typically a third of that, so a ranking of metals is the calculation's, and may not hold in real contacts. The 25 electron barriers that were calculated at 0.6 eV or less, with 1.5 eV or more for holes, were 0.5 eV too low on average. About a fifth of the library was added after this comparison: most of its magnets, ordered alloys and semimetals, every crystal of over 24 atoms, and those with Pr, Nd or a noble gas. Eleven electron barriers with those metals, seven of them Cr's, were then 0.77 eV off, or 0.43 without Cr on BN, which was 2.2 eV too low. Three more were stopped unfinished.", "properties": {"electron barrier": {"bar": "missed, with an error in a change of substrate of 0.63 eV, against a bar of 0.40 and 1.31 for predicting no change", "least_change_taken_as_resolved": "0.65 eV"}, "hole barrier": {"bar": "missed, with an error in a change of substrate of 0.80 eV, against a bar of 0.40 and 1.71 for predicting no change", "least_change_taken_as_resolved": "0.8 eV"}}, "failed": {"a barrier's change between two metals on one substrate": "an error of 0.44 eV, against a bar of 0.40 and 0.38 for predicting no change", "work of separation": "an error in a change of 1.04 J/m², against a bar of 0.45 and 0.54 for predicting no change"}}, "known_limit": "Against measurements of liquid metals on crystals with a gap, this method's works of separation did worse than predicting no change. They are those of ideal, clean faces, and can be many times the measured ones, above all on diamond, SiC and nitrides. Our DFT code often warns that a k-mesh, which is shifted off Γ, lacks the crystal's symmetry. For 107 bulk crystals with that warning, the HSE06 gaps were within 0.1 eV of VASP's. Its effect on the slabs is untested.", "warnings": ["Nothing tests how far the two crystals would react in time, or whether this interface could be grown. Other faces, endings or oxygen contents can give very different values."], "caution": "Some of these results are doubtful; see the notes after them.", "substrate": {"formula": "SiGe", "space_group": "F-43m", "lattice_lengths_A": [5.53, 5.53, 5.53], "face": "(110)", "cells_in_the_ending": 1, "outer_planes_before_relaxing": "SiGe, SiGe at 2.0 Å", "on_the_relaxed_bare_face": "each element's outermost atom lies at a depth of 0.0 Å for Ge and 0.8 Å for Si", "hse06_gap_eV": 1.01, "r2scan_rvv10_gap_without_spin_orbit_coupling_eV": 0.72, "spin_orbit_coupling_included": true, "bare_ionisation_energy_eV": 5.17, "bare_electron_affinity_eV": 4.17}, "film": {"formula": "MoTe2", "space_group": "P2_1/m", "lattice_lengths_A": [6.331, 3.497, 14.167], "face": "(001)", "cells_in_the_ending": 1, "outer_planes_before_relaxing": "Te, Te at 0.6 Å, Mo₂ at 2.1 Å", "on_the_relaxed_bare_face": "each element's outermost atom lies at a depth of 0.0 Å for Te and 2.0 Å for Mo", "note": "The lattice lengths are the unstrained crystal's, and the bare levels the strained film's.", "bare_work_function_eV": 4.6}, "fit": "5 cells of MoTe₂(001) on 5 of SiGe(110), with [120] along [1-11], in 108.1 Å² and 190 atoms; the film is strained by +2.0% and −4.3% in the plane and +2.1% along its normal", "values": {"electron_barrier_eV": 0.58, "hole_barrier_eV": 0.43, "work_of_separation_J_per_m2": 0.34, "shortest_distance_across_A": 2.65, "interface_dipole_eV": -0.15}, "standard_errors": {}, "definitions": {"electron_barrier_eV": "The substrate's conduction edge less the Fermi level.", "hole_barrier_eV": "The Fermi level less the substrate's valence edge.", "work_of_separation_J_per_m2": "The energy to part the interface into two relaxed slabs, with the film still strained.", "shortest_distance_across_A": "The shortest distance between an atom of the substrate and one of the film.", "interface_dipole_eV": "How far joining raises the film's levels against the substrate's, from where a common vacuum level puts them."}, "search": ["the learned potential PET-MAD, with D3's dispersion, relaxed 32 placings of 2 pairs of endings, and has a work of separation of 0.43 J/m² for this one", "SiGe ends, before relaxing and in one cell of its face, in SiGe, SiGe at 2.0 Å", "MoTe₂ ends, before relaxing and in one cell of its face, in Te, Te at 0.6 Å, Mo₂ at 2.1 Å", "the far face of SiGe, away from the interface, is capped with hydrogen, which the count of atoms includes"], "other_endings": ["in the same DFT with MoTe₂ ending in another arrangement of the same planes, which ranks 0.00 J/m² behind: electron barrier 0.58 eV, hole barrier 0.43 eV, dipole −0.14 eV and work of separation 0.34 J/m², with a bare work function of 4.61 eV for MoTe₂ and Te–Si nearest across (its joined cell's furthest atom, of Ge, moved 0.39 Å; less sure, for states deep in a bare slab's gap)", "another pair of endings ties with the first, in this ranking or in the potential's alone, so its values could have come first"], "bonding": "shortest distance across 2.65 Å (Te–Si, the film's atom first); contacts within 1.17 times their covalent radii and 0.7 Å of both atoms' shortest: Te–Si 3.7 per nm² at 2.65–2.89 Å, Te–Ge 2.8 per nm² at 2.71–3.01 Å", "structure": {"cell_A": [[-7.821, 5.53, 0.0], [-3.911, -11.061, 0.0], [0.0, 0.0, 50.4]], "symbols": "Ge Si Ge Si Ge Si Ge Si Ge Si Ge Si Ge Si Ge Si Ge Si Ge Si Ge Si Ge Si H H Ge Si Ge Si Ge Si Ge Si Ge Si Ge Si Ge Si Ge Si Ge Si Ge Si Ge Si Ge Si H H Ge Si Ge Si Ge Si Ge Si Ge Si Ge Si Ge Si Ge Si Ge Si Ge Si Ge Si Ge Si H H Ge Si Ge Si Ge Si Ge Si Ge Si Ge Si Ge Si Ge Si Ge Si Ge Si Ge Si Ge Si H H Ge Si Ge Si Ge Si Ge Si Ge Si Ge Si Ge Si Ge Si Ge Si Ge Si Ge Si Ge Si H H Te Te Mo Mo Te Te Te Te Mo Mo Te Te Te Te Mo Mo Te Te Te Te Mo Mo Te Te Te Te Mo Mo Te Te Te Te Mo Mo Te Te Te Te Mo Mo Te Te Te Te Mo Mo Te Te Te Te Mo Mo Te Te Te Te Mo Mo Te Te", "substrate_atoms": 130, "positions_from_the_learned_potential_A": [[-5.86, -2.78, 8.35], [-3.9, -4.13, 8.34], [-7.81, -5.53, 10.27], [-5.86, -1.38, 10.27], [-5.86, -2.76, 12.23], [-7.82, -4.15, 12.23], [-7.82, -5.53, 14.18], [-5.87, -1.38, 14.18], [-5.87, -2.77, 16.14], [-7.82, -4.15, 16.14], [-7.82, -0.0, 18.09], [-5.87, -1.38, 18.09], [-5.87, -2.77, 20.05], [-7.82, -4.15, 20.05], [-7.82, -5.53, 22.0], [-5.87, -1.38, 22.0], [-5.87, -2.77, 23.96], [-7.82, -4.15, 23.96], [-7.87, -5.57, 25.87], [-5.84, -1.35, 25.88], [-5.85, -2.87, 27.71], [-7.88, -4.12, 27.75], [-7.85, -5.31, 29.76], [-5.87, -1.66, 29.72], [-5.86, -1.89, 7.1], [-3.9, -5.01, 7.13], [-5.86, 2.75, 8.35], [-3.9, 1.4, 8.34], [-7.81, 0.0, 10.27], [-9.77, -6.91, 10.27], [-5.86, 2.77, 12.23], [-7.82, 1.38, 12.23], [-7.82, -0.0, 14.18], [-5.87, 4.15, 14.18], [-5.87, 2.77, 16.14], [-7.82, 1.38, 16.14], [-7.82, 5.53, 18.09], [-5.87, 4.15, 18.09], [-5.87, 2.77, 20.05], [-7.82, 1.38, 20.05], [-7.82, -0.0, 22.0], [-5.87, 4.15, 22.0], [-5.87, 2.77, 23.96], [-7.82, 1.38, 23.96], [-7.79, 0.02, 25.93], [-5.88, 4.08, 25.98], [-5.84, 2.84, 28.1], [-7.76, 1.4, 27.92], [-7.85, -0.31, 29.61], [-9.73, -6.78, 30.18], [-5.86, 3.64, 7.1], [-3.9, 0.52, 7.13], [-1.95, -2.78, 8.35], [-7.81, 1.4, 8.34], [-3.9, -5.53, 10.27], [-1.95, -1.38, 10.27], [-1.95, -2.76, 12.23], [-3.91, -4.15, 12.23], [-3.91, -5.53, 14.18], [-1.96, -1.38, 14.18], [-1.96, -2.77, 16.14], [-3.91, -4.15, 16.14], [-3.91, -0.0, 18.09], [-1.96, -1.38, 18.09], [-1.96, -2.77, 20.05], [-3.91, -4.15, 20.05], [-3.91, -5.53, 22.0], [-1.96, -1.38, 22.0], [-1.96, -2.77, 23.96], [-3.91, -4.15, 23.96], [-3.93, -5.58, 25.87], [-1.96, -1.37, 25.91], [-1.92, -2.81, 27.82], [-3.87, -4.18, 27.79], [-3.81, -5.34, 29.86], [-1.93, -1.34, 29.68], [-1.95, -1.89, 7.1], [-7.81, 0.52, 7.13], [-5.86, -8.31, 8.35], [-3.9, -9.66, 8.34], [-3.9, 0.0, 10.27], [-5.86, -6.91, 10.27], [-5.86, -8.29, 12.23], [-3.91, 1.38, 12.23], [-3.91, -0.0, 14.18], [-5.87, -6.91, 14.18], [-5.87, -8.3, 16.14], [-3.91, 1.38, 16.14], [-7.82, -5.53, 18.09], [-5.87, -6.91, 18.09], [-5.87, -8.3, 20.05], [-3.91, 1.38, 20.05], [-3.91, -0.0, 22.0], [-5.87, -6.91, 22.0], [-5.87, -8.3, 23.96], [-3.91, 1.38, 23.96], [-3.9, 0.05, 25.98], [-5.91, -6.95, 25.95], [-5.94, -8.31, 27.96], [-3.97, 1.32, 28.07], [-3.99, -0.18, 30.08], [-5.85, -6.59, 29.68], [-5.86, -7.42, 7.1], [-3.9, -10.54, 7.13], [-9.77, -2.78, 8.35], [-7.81, -4.13, 8.34], [-11.72, -5.53, 10.27], [-9.77, -1.38, 10.27], [-9.77, -2.76, 12.23], [-3.91, -9.68, 12.23], [0.0, 0.0, 14.18], [-9.78, -1.38, 14.18], [-9.78, -2.77, 16.14], [-3.91, -9.68, 16.14], [-3.91, -5.53, 18.09], [-9.78, -1.38, 18.09], [-9.78, -2.77, 20.05], [-3.91, -9.68, 20.05], [0.0, 0.0, 22.0], [-9.78, -1.38, 22.0], [-9.78, -2.77, 23.96], [-3.91, -9.68, 23.96], [-7.81, 5.51, 25.89], [-9.77, -1.35, 25.9], [-9.82, -2.74, 27.84], [-3.95, -9.61, 27.77], [-11.69, -5.49, 29.63], [-9.92, -1.48, 29.91], [-9.77, -1.89, 7.1], [-7.81, -5.01, 7.13], [-3.6, -6.25, 43.3], [-6.35, -8.45, 42.74], [-10.36, -2.21, 41.34], [-5.21, -6.46, 41.14], [-9.22, -0.21, 39.77], [-4.15, -7.95, 39.18], [-8.21, -1.66, 36.15], [-3.95, -6.1, 35.5], [-9.29, -0.18, 34.18], [-4.9, -8.32, 34.09], [-10.35, -2.18, 32.62], [-5.98, -6.66, 32.31], [-10.64, -4.04, 43.3], [-1.66, -0.71, 42.74], [-9.58, -5.53, 41.34], [-4.42, -9.77, 41.14], [-8.44, -3.53, 39.77], [-11.19, -5.74, 39.18], [-7.36, -4.94, 36.09], [-10.83, -3.94, 35.65], [-8.44, -3.41, 34.12], [-0.32, -0.35, 34.02], [-9.6, -5.53, 32.81], [-5.32, -9.95, 32.04], [-4.38, -2.93, 43.3], [-7.14, -5.13, 42.74], [-3.32, -4.42, 41.34], [-5.99, -3.14, 41.14], [-2.18, -2.43, 39.77], [-4.93, -4.63, 39.18], [-8.99, 1.59, 36.21], [-4.63, -2.8, 35.66], [-2.17, -2.43, 34.24], [-5.82, -4.53, 33.93], [-3.38, -4.35, 32.68], [-6.89, -3.3, 31.78], [-5.17, 0.39, 43.3], [-7.92, -1.82, 42.74], [-4.11, -1.11, 41.34], [-6.77, 0.18, 41.14], [-2.96, 0.89, 39.77], [-5.71, -1.32, 39.18], [-1.9, -0.59, 36.2], [-5.47, 0.53, 35.66], [-3.0, 0.96, 34.29], [-6.52, -1.56, 34.06], [-4.12, -1.04, 32.85], [-7.53, 0.12, 32.26], [-5.95, 3.71, 43.3], [-8.7, 1.5, 42.74], [-4.89, 2.21, 41.34], [-7.55, 3.5, 41.14], [-7.65, -6.85, 39.77], [-6.49, 2.0, 39.18], [-6.57, -8.31, 36.25], [-6.2, 3.86, 35.71], [-7.68, -6.9, 34.27], [-7.36, 2.0, 34.11], [-4.91, 2.28, 32.68], [-8.44, 3.37, 32.05]], "relaxed_positions_A": [[-5.86, -2.78, 8.35], [-3.9, -4.13, 8.34], [-7.81, -5.53, 10.27], [-5.86, -1.38, 10.27], [-5.86, -2.76, 12.23], [-7.82, -4.15, 12.23], [-7.82, -5.53, 14.18], [-5.87, -1.38, 14.18], [-5.87, -2.77, 16.14], [-7.82, -4.15, 16.14], [-7.82, 0.0, 18.09], [-5.87, -1.38, 18.09], [-5.87, -2.77, 20.05], [-7.82, -4.15, 20.05], [-7.82, -5.53, 22.0], [-5.87, -1.38, 22.0], [-5.87, -2.77, 23.96], [-7.82, -4.15, 23.96], [-7.87, -5.57, 25.88], [-5.85, -1.36, 25.88], [-5.86, -2.86, 27.73], [-7.87, -4.13, 27.77], [-7.89, -5.33, 29.8], [-5.83, -1.58, 29.69], [-5.86, -1.89, 7.1], [-3.9, -5.01, 7.13], [-5.86, 2.75, 8.35], [-3.9, 1.4, 8.34], [-7.81, 0.0, 10.27], [-9.77, -6.91, 10.27], [-5.86, 2.77, 12.23], [-7.82, 1.38, 12.23], [-7.82, 0.0, 14.18], [-5.87, 4.15, 14.18], [-5.87, 2.77, 16.14], [-7.82, 1.38, 16.14], [-7.82, 5.53, 18.09], [-5.87, 4.15, 18.09], [-5.87, 2.77, 20.05], [-7.82, 1.38, 20.05], [-7.82, 0.0, 22.0], [-5.87, 4.15, 22.0], [-5.87, 2.77, 23.96], [-7.82, 1.38, 23.96], [-7.81, 0.01, 25.93], [-5.89, 4.09, 25.97], [-5.86, 2.82, 28.06], [-7.8, 1.4, 27.9], [-7.85, -0.33, 29.6], [-9.74, -6.86, 30.14], [-5.86, 3.64, 7.1], [-3.9, 0.52, 7.13], [-1.95, -2.78, 8.35], [-7.81, 1.4, 8.34], [-3.9, -5.53, 10.27], [-1.95, -1.38, 10.27], [-1.95, -2.76, 12.23], [-3.91, -4.15, 12.23], [-3.91, -5.53, 14.18], [-1.96, -1.38, 14.18], [-1.96, -2.77, 16.14], [-3.91, -4.15, 16.14], [-3.91, 0.0, 18.09], [-1.96, -1.38, 18.09], [-1.96, -2.77, 20.05], [-3.91, -4.15, 20.05], [-3.91, -5.53, 22.0], [-1.96, -1.38, 22.0], [-1.96, -2.77, 23.96], [-3.91, -4.15, 23.96], [-3.92, -5.56, 25.88], [-1.96, -1.37, 25.91], [-1.94, -2.78, 27.84], [-3.87, -4.16, 27.79], [-3.86, -5.32, 29.86], [-1.95, -1.27, 29.68], [-1.95, -1.89, 7.1], [-7.81, 0.52, 7.13], [-5.86, -8.31, 8.35], [-3.9, -9.66, 8.34], [-3.9, 0.0, 10.27], [-5.86, -6.91, 10.27], [-5.86, -8.29, 12.23], [-3.91, 1.38, 12.23], [-3.91, 0.0, 14.18], [-5.87, -6.91, 14.18], [-5.87, -8.3, 16.14], [-3.91, 1.38, 16.14], [-7.82, -5.53, 18.09], [-5.87, -6.91, 18.09], [-5.87, -8.3, 20.05], [-3.91, 1.38, 20.05], [-3.91, 0.0, 22.0], [-5.87, -6.91, 22.0], [-5.87, -8.3, 23.96], [-3.91, 1.38, 23.96], [-3.91, 0.03, 25.94], [-5.9, -6.93, 25.96], [-5.95, -8.32, 27.96], [-3.98, 1.3, 27.99], [-3.99, -0.05, 30.06], [-5.87, -6.57, 29.67], [-5.86, -7.42, 7.1], [-3.9, -10.54, 7.13], [-9.77, -2.78, 8.35], [-7.81, -4.13, 8.34], [-11.72, -5.53, 10.27], [-9.77, -1.38, 10.27], [-9.77, -2.76, 12.23], [-3.91, -9.68, 12.23], [0.0, 0.0, 14.18], [-9.78, -1.38, 14.18], [-9.78, -2.77, 16.14], [-3.91, -9.68, 16.14], [-3.91, -5.53, 18.09], [-9.78, -1.38, 18.09], [-9.78, -2.77, 20.05], [-3.91, -9.68, 20.05], [0.0, 0.0, 22.0], [-9.78, -1.38, 22.0], [-9.78, -2.77, 23.96], [-3.91, -9.68, 23.96], [-7.82, 5.52, 25.89], [-9.77, -1.35, 25.9], [-9.81, -2.75, 27.85], [-3.95, -9.61, 27.79], [-11.68, -5.52, 29.64], [-9.96, -1.44, 29.88], [-9.77, -1.89, 7.1], [-7.81, -5.01, 7.13], [-3.46, -6.22, 43.38], [-6.21, -8.42, 42.82], [-10.22, -2.18, 41.42], [-5.06, -6.43, 41.23], [-9.08, -0.18, 39.85], [-4.0, -7.92, 39.26], [-8.21, -1.69, 36.17], [-3.93, -6.13, 35.47], [-9.23, -0.18, 34.2], [-4.87, -8.35, 34.09], [-10.29, -2.17, 32.58], [-5.93, -6.67, 32.31], [-10.5, -4.01, 43.38], [-1.52, -0.68, 42.82], [-9.44, -5.5, 41.42], [-4.28, -9.74, 41.23], [-8.29, -3.5, 39.85], [-11.04, -5.71, 39.26], [-7.33, -4.95, 36.13], [-10.78, -3.94, 35.64], [-8.4, -3.46, 34.14], [-0.28, -0.38, 34.06], [-9.61, -5.53, 32.75], [-5.3, -9.98, 32.06], [-4.24, -2.9, 43.38], [-6.99, -5.1, 42.82], [-3.18, -4.39, 41.42], [-5.85, -3.11, 41.23], [-2.04, -2.4, 39.85], [-4.79, -4.6, 39.26], [-8.97, 1.61, 36.23], [-4.62, -2.79, 35.69], [-2.16, -2.37, 34.3], [-5.79, -4.55, 33.96], [-3.32, -4.3, 32.72], [-6.82, -3.27, 31.82], [-5.02, 0.42, 43.38], [-7.78, -1.79, 42.82], [-3.96, -1.08, 41.42], [-6.63, 0.21, 41.23], [-2.82, 0.92, 39.85], [-5.57, -1.29, 39.26], [-1.9, -0.56, 36.26], [-5.46, 0.53, 35.64], [-2.99, 0.93, 34.29], [-6.51, -1.54, 34.07], [-4.12, -1.05, 32.84], [-7.51, 0.14, 32.25], [-5.81, 3.74, 43.38], [-8.56, 1.53, 42.82], [-4.75, 2.24, 41.42], [-7.41, 3.53, 41.23], [-7.51, -6.82, 39.85], [-6.35, 2.03, 39.26], [-6.54, -8.32, 36.23], [-6.15, 3.86, 35.7], [-7.64, -6.86, 34.26], [-7.35, 2.01, 34.12], [-4.89, 2.27, 32.7], [-8.45, 3.37, 32.07]], "largest_force_eV_per_A": 0.047}, "notes_on_the_results": {"warnings": ["Alone, the slab of SiGe has states deep in its gap, as a face that isn't fully reconstructed does. Its bare levels, the dipole and the work may therefore be far from a real surface's, and so may the line-up where the crystals hardly bond.", "MoTe₂ has few states at its Fermi level, which its faces, strain or doping can therefore move, and it's calculated without spin–orbit coupling."]}, "run_times": ["structure search with the learned potential PET-MAD and D3 (190 atoms): 327 s on 16 vCPUs (Intel Xeon).", "r²SCAN+rVV10 potentials and edges of a bulk crystal in our DFT code (2 atoms): 3 s on 16 vCPUs (AMD EPYC).", "HSE06 band edges of a bulk crystal in our DFT code (2 atoms): 4 s on 16 vCPUs (AMD EPYC).", "r²SCAN+rVV10 relaxation of a slab in our DFT code, 5 runs (60 to 190 atoms): 45 to 1,030 s each on 16 vCPUs (AMD EPYC, Intel Xeon).", "r²SCAN+rVV10 single point of a slab in our DFT code, 3 runs (130 to 190 atoms): 136 to 593 s each on 60 vCPUs (AMD EPYC, Intel Xeon).", "r²SCAN+rVV10 single point of a slab in our DFT code, 2 runs (60 atoms): 65 to 122 s each on 16 vCPUs (Intel Xeon)."]}